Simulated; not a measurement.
{"material": "amorphous La₄₆Si₄₁Sr₈Y₅ oxynitride with 15% N", "family": "silicate, aluminate and oxynitride glasses", "design": {"Al": 0, "Mg": 0, "Sr": 8, "La": 46, "Y": 5, "Sc": 0, "Ta": 0, "Ti": 0, "nitrogen": 15}, "nominal_atomic_percent": {"La": 18.05, "Si": 16.09, "Sr": 3.14, "Y": 1.96, "O": 51.65, "N": 9.12}, "method": "One small cell of this glass, which a learned potential quenched from the melt. r²SCAN in the DFT code relaxed the atoms without spin, in a cell whose volume the potential had set, and HSE06 was run on the result. A gap lies between a cell's highest filled and lowest empty levels at Γ, so tail and defect states count. The formation energy is from the elements' crystals and O₂ and N₂ molecules, with no correction. The quench is many orders of magnitude faster than any real melt's, and the glass has no hydrogen or pores, so a deposited film may be denser or lighter. This composition may crystallise, unmix or lose nitrogen when it is really melted.", "check_against_measurements": "None of these values has been checked against measurements.", "atoms_in_the_cell": {"La": 14, "N": 7, "O": 41, "Si": 13, "Sr": 3, "Y": 1}, "shows_crystalline_order": false, "formation_energy_ev_per_atom": -3.075, "r2scan_gap_ev": 3.521, "hse06_gap_ev": 4.467, "relaxation": {"converged": true, "steps": 7, "energy_change_ev": -0.131, "largest_force_left_ev_per_angstrom": 0.052}, "structure_from_the_learned_potential": {"cubic_cell_side_angstrom": 10.576, "positions_angstrom": {"La": [[6.452, 1.949, 5.824], [0.614, 6.208, 3.917], [7.421, 5.509, 2.409], [8.21, 2.245, 0.309], [4.745, 1.395, 1.918], [1.851, 2.536, 9.797], [7.644, 9.122, 3.95], [0.082, 9.808, 6.729], [5.31, 6.999, 9.138], [8.509, 8.88, 0.253], [4.112, 9.859, 4.925], [4.448, 7.523, 2.259], [4.882, 6.091, 5.709], [8.283, 4.603, 8.044]], "N": [[2.507, 5.645, 2.32], [8.416, 8.764, 6.506], [3.48, 10.529, 7.32], [3.572, 4.216, 0.092], [5.708, 6.099, 0.689], [8.927, 10.509, 8.622], [4.497, 2.351, 8.167]], "O": [[2.731, 4.982, 4.83], [1.589, 8.869, 8.399], [0.978, 5.024, 0.036], [7.715, 2.338, 7.951], [9.679, 6.283, 6.884], [6.085, 0.365, 4.05], [5.946, 4.121, 6.712], [8.036, 3.107, 4.67], [3.627, 7.831, 7.007], [5.442, 8.005, 4.401], [8.753, 3.434, 2.212], [8.127, 6.73, 4.692], [7.039, 6.495, 7.159], [6.454, 0.751, 0.287], [10.201, 7.252, 10.123], [6.431, 10.498, 7.24], [4.085, 9.006, 9.352], [9.785, 1.326, 6.508], [6.993, 8.72, 9.033], [3.292, 3.023, 3.047], [3.908, 5.195, 7.869], [3.985, 9.783, 2.278], [8.84, 4.954, 10.325], [3.955, 1.779, 5.556], [8.888, 0.099, 1.792], [4.962, 5.208, 3.479], [10.156, 1.622, 3.505], [7.353, 7.987, 2.009], [2.269, 8.175, 3.756], [1.662, 10.484, 4.879], [0.803, 10.05, 2.396], [10.371, 8.677, 4.438], [9.85, 6.144, 1.928], [1.928, 2.215, 7.374], [2.841, 6.915, 10.524], [5.953, 4.36, 9.288], [0.326, 1.529, 0.856], [10.451, 4.078, 4.21], [6.124, 3.45, 1.185], [9.962, 2.579, 8.961], [3.392, 0.969, 10.543]], "Si": [[5.245, 4.508, 0.298], [7.68, 9.6, 7.795], [10.086, 5.832, 0.35], [8.342, 7.078, 6.285], [2.554, 5.457, 0.653], [3.408, 1.607, 7.099], [3.401, 4.611, 3.346], [9.298, 3.068, 3.692], [9.16, 1.525, 7.994], [4.947, 3.94, 8.011], [1.156, 9.342, 3.845], [3.165, 9.069, 7.974], [10.341, 0.741, 2.124]], "Sr": [[1.437, 6.43, 8.37], [1.591, 2.503, 4.93], [2.205, 9.436, 0.364]], "Y": [[5.183, 0.4, 9.156]]}}, "structure_relaxed_by_dft": {"cubic_cell_side_angstrom": 10.576, "positions_angstrom": {"La": [[6.431, 1.952, 5.813], [0.643, 6.19, 3.908], [7.419, 5.489, 2.439], [8.226, 2.257, 0.276], [4.787, 1.367, 1.947], [1.909, 2.532, 9.808], [7.625, 9.13, 3.965], [0.077, 9.82, 6.714], [5.263, 6.98, 9.173], [8.478, 8.887, 0.241], [4.089, 9.889, 4.946], [4.45, 7.525, 2.299], [4.909, 6.109, 5.737], [8.292, 4.601, 8.026]], "N": [[2.548, 5.633, 2.32], [8.405, 8.766, 6.521], [3.424, 10.539, 7.324], [3.601, 4.185, 0.117], [5.721, 6.083, 0.71], [8.905, 10.539, 8.63], [4.473, 2.348, 8.183]], "O": [[2.723, 4.986, 4.843], [1.568, 8.847, 8.418], [1.014, 5.047, 0.02], [7.715, 2.341, 7.916], [9.709, 6.282, 6.856], [6.052, 0.367, 4.045], [5.935, 4.122, 6.724], [7.989, 3.07, 4.575], [3.572, 7.831, 7.018], [5.425, 8.041, 4.427], [8.821, 3.458, 2.169], [8.107, 6.72, 4.703], [7.079, 6.492, 7.185], [6.454, 0.774, 0.272], [10.209, 7.274, 10.142], [6.426, 10.512, 7.211], [4.073, 9.002, 9.342], [9.784, 1.335, 6.489], [6.962, 8.739, 9.031], [3.366, 3.028, 3.07], [3.928, 5.203, 7.886], [3.968, 9.769, 2.257], [8.887, 4.965, 10.306], [3.938, 1.78, 5.564], [8.849, 0.108, 1.786], [4.973, 5.225, 3.536], [10.158, 1.612, 3.478], [7.351, 7.98, 2.023], [2.243, 8.18, 3.697], [1.638, 10.485, 4.847], [0.762, 10.026, 2.375], [10.359, 8.669, 4.436], [9.89, 6.135, 1.931], [1.918, 2.256, 7.359], [2.893, 6.896, 10.52], [5.967, 4.341, 9.302], [0.293, 1.488, 0.817], [10.42, 4.065, 4.257], [6.165, 3.458, 1.213], [9.971, 2.587, 8.933], [3.382, 0.954, 10.568]], "Si": [[5.273, 4.487, 0.316], [7.664, 9.623, 7.798], [10.113, 5.849, 0.351], [8.362, 7.081, 6.287], [2.583, 5.442, 0.652], [3.385, 1.623, 7.099], [3.422, 4.608, 3.379], [9.302, 3.063, 3.661], [9.158, 1.538, 7.975], [4.949, 3.932, 8.03], [1.13, 9.337, 3.831], [3.129, 9.075, 7.983], [10.315, 0.726, 2.103]], "Sr": [[1.46, 6.428, 8.351], [1.597, 2.5, 4.9], [2.217, 9.426, 0.406]], "Y": [[5.168, 0.394, 9.165]]}}, "run_times": ["a learned potential's quench at 7 K/ps in LAMMPS, 4 melts to a run, 4 runs (400 to 403 atoms): 3,543 to 4,471 s each on 4 vCPUs (AMD EPYC).", "a learned potential's quench of 6 small cells in LAMMPS (79 atoms): 198 s on 4 vCPUs (AMD EPYC).", "r²SCAN relaxation, 6 runs (79 atoms): 32 to 68 s each on 16 vCPUs (AMD EPYC, Intel Xeon).", "r²SCAN single point, 6 runs (79 atoms): 7 to 18 s each on 16 vCPUs (AMD EPYC, Intel Xeon).", "HSE06 single point, 6 runs (79 atoms): 20 to 31 s each on 16 vCPUs (AMD EPYC)."]}